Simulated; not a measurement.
{"formula": "Fr2CeAg2Te4", "space_group": "C2/m", "property": "electric field gradients and quadrupole couplings", "method": {"name": "r²SCAN+rVV10", "program": "dft", "known_error": "In our tests on 74 crystals, 83 quadrupole couplings of various elements lay typically 10% from the measured ones, and within 25% four times in five, though small ones can be far off."}, "notes": ["The gradients are for atoms at rest. Vzz is the tensor's principal value of largest size. A site's number counts its element's sites in the structure's order.", "Spin–orbit coupling is left out, which can move the gradients at and beside Ce and Te. In our tests it moved some heavy elements' by next to nothing, and Bi's in Bi₂Se₃ by over half.", "We haven't compared a gradient at Fr with measurement, so the known error doesn't cover it.", "The remaining notes are on the crystal's structure and ground state.", "Nearly all the compounds of Fr from which the hull is built are copies of like elements' compounds, so a missing competing phase is likelier than usual.", "r²SCAN leaves the 4f electron of trivalent Ce at the Fermi level, which can make an insulator a metal. A partly filled 4f shell has several states in r²SCAN, and a calculation can end in one that is up to 0.1 eV per atom above the lowest.", "The ground state's two gaps alone don't show whether spin–orbit coupling has inverted the bands.", "r²SCAN+rVV10 puts Cu's and Ag's filled d levels too high, so such a compound's gap is typically 0.6 to 1.1 eV too narrow, and can close."], "caution": "Some of these results are doubtful; see the notes after them.", "values": {"sites": {"Fr": {"Vzz_1e21_V_per_m2": -13.7, "asymmetry": 0.1}, "Ag": {"Vzz_1e21_V_per_m2": -1.2, "asymmetry": 0.24, "Vzz_axis": "along b"}, "Ce": {"Vzz_1e21_V_per_m2": null}, "Te1": {"Vzz_1e21_V_per_m2": -14.1, "asymmetry": 0.59}, "Te2": {"Vzz_1e21_V_per_m2": 10.4, "asymmetry": 0.15}}}, "structure": {"cell": {"a": 16.531, "b": 4.569, "c": 9.057, "beta": 108.02}, "sites": [["Fr", "4i", 0.136, 0, 0.5668], ["Ag", "4i", 0.3193, 0, 0.0164], ["Ce", "2a", 0, 0, 0], ["Te", "4i", 0.1922, 0, 0.1751], ["Te", "4i", 0.4855, 0, 0.2258]], "relaxed_in": "r²SCAN+rVV10", "starting_structure": "a guess, made by putting other elements into another crystal's structure, with its cell estimated from like compounds, by learned potentials and a fit to DFT's volumes"}, "ground_state": {"method": "r²SCAN+rVV10", "program": "dft", "energy_above_hull_meV_per_atom": 0, "magnetic_order": "none"}, "notes_on_the_results": {"notes": ["In 10²¹ V/m², Vzz comes out as −6.75 (asymmetry 0.93) at Ce. That isn't given as a value, since the f shell may be partly filled, and this calculation can't be relied on for which of its orbitals are filled.", "By Löwdin's projections, Ag's d orbitals hold 9.88 electrons, and dxy + dx²−y² − (dxz + dyz)/2 − dz² is −0.01, with z along the axis of Vzz. These counts move charge from anions to cations, so they compare only between sites with like neighbours, and to about 0.03 electron. A positive imbalance makes Vzz more positive, but uneven p orbitals, which aren't counted, often outweigh it.", "Where the asymmetry is near 1, Vzz's sign and axis say little.", "The remaining notes are on the crystal's structure and ground state.", "Its Ce comes out tetravalent, with no moment, which is doubtful in a compound without N, O, F or Cl: in our tests Ce was trivalent in all 30 such compounds that had a gap and a measured structure, though most of their formulas ask for that. So the real crystal, if it exists, may have moments on Ce, and then a narrower gap or none, whatever the method's usual error."]}, "run_times": {"this_property": ["r²SCAN+rVV10 single point with electric field gradients (9 atoms, 135 k-points): 49 s on 16 vCPUs (Intel Xeon).", "r²SCAN+rVV10 single point (9 atoms, 135 k-points): 48 s on 16 vCPUs (Intel Xeon).", "Together these used 26 vCPU-minutes."]}}